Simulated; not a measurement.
{"reaction": "WF6 + Al(N(CH3)2)3 → W(N(CH3)2)F5 + Al(N(CH3)2)2F", "what": "Exchange of ligands in the gas: F on W changes places with N(CH3)2 on the Al of Al(N(CH3)2)3.", "about": "One reaction of two uncharged molecules in the gas. The first is a precursor for atomic layer or chemical vapour deposition, a fragment of one or the product of its earlier exchanges, and the other a co-reactant, etchant, by-product or radical that it may meet. Such reactions run where doses overlap, and are only analogues of those on a surface. The reaction was listed by rule, so the same pair may react faster in another way, and its molecules may never have been made. Each is taken as a monomer, though some, such as BH3 and many of Al's, dimerise. Formulas show which atoms are joined, and no multiple bonds.", "method": {"program": "PySCF 2.15.1, in Gaussian basis sets with density fitting. Elements beyond Kr have scalar-relativistic core potentials, and lighter ones no relativity.", "search": "The learned potential OrbMol-v2 searched each molecule's shapes, conformers and spins. It sought the path from random guesses with the bonds half made, and by drawing the free molecules together, and followed each saddle down on both sides. Isomers of one complex are taken to interconvert freely.", "structures": "The lowest few forms of each molecule and the lowest path's saddles were relaxed in ωB97X-D3(BJ), in def2-TZVP with def2-SVP on C and H. So were that path's intermediates, and the reactants' complex and the deepest one where the potential binds them by over 34 kJ/mol, in one whole spin. That functional also gave the harmonic vibrations (by finite differences), the dipoles, the Mayer bond orders and the Hirshfeld charges, whose free atoms are spherical, spin-restricted Hartree–Fock ones.", "energies": "Single points on those structures in def2-TZVPD, with no counterpoise correction. ωB97M-V is the main method, and each molecule has the spin that is lowest in it. Open shells are unrestricted, and so is a singlet saddle, pair's complex or molecule with a partly filled d shell, where ωB97X-D3(BJ) finds that lower. Those states were tested for stability only in that functional, from which the others start. The d⁰ molecules of Cr, Ru and Os were tested too, unless a doubt says otherwise, but are taken as open shells only where all four functionals prefer that by 8 kJ/mol or more, since exact exchange favours it. Other singlet molecules are restricted and untested. r²SCAN has no exact exchange, and usually puts barriers too low. Spin–orbit coupling is left out, but for the levels of free O, OH and halogen atoms, which are from separate first-order PBE0 runs in our DFT code.", "thermal_terms": "Ideal gases at 1 bar, of rigid rotors with unscaled harmonic vibrations, each in one conformer. The entropy of modes under about 100 cm⁻¹ is damped by Grimme's formula. All the methods share these terms.", "rates": "Transition-state theory from the free reactants over each saddle, with Eckart's tunnelling. That is in series with their meeting, as hard spheres 5 Å across, and with the products' parting, by detailed balance with such a meeting (or for a single product, with its falling apart at kT/h). They're forward rates, in the limit of high pressure, with any complex in a steady state. An error of 10 kJ/mol changes one eightfold at 300 °C. The shared entropies' error can be tenfold too, and isn't in the spread."}, "known_errors": ["Against measurements on small molecules, ωB97M-V missed three of our five marks. Its reaction enthalpies are off by 7 kJ/mol on average (8%) in 27 cases with no transition metal, which passed, and by 20 (24%) in 14 with one, which missed. Its 16 rates of abstraction are off threefold on average, which passed. Its 12 other rates are off twentyfold, and their changes between like cases by 106%, which missed. The worst are its only two of transition metals: Ti(NMe2)4 with NH3 is ten million times too slow, for no known reason, and Fe(CO)4 with H2, which changes spin, 20,000 times too fast. Its 20 activation energies are off by 7 kJ/mol (42%), which missed. In that order CCSD(T), which lacks that Ti case, is off by 6%, 16%, elevenfold, eightfold and 21%. Four more cases have no calculated rate. Nearly all the rates are of silanes and germanes, and none is of Mo, W, Ru, Rh or Ir, nor of an exchange between centres, a silylation, an addition to an oxo or a transfer of O.", "In 47 random cases with a rate, most of them small, a separate search from other random starts gave one over ten times higher in 1 (2%), by 300,000 times, and over ten times lower in 2.", "DFT refines only the potential's lowest saddle for a stage, unless that fails. "], "molecules": {"WF6": {"spin": "singlet", "reacting_bonds": ["W–F 1.84 Å, order 1.09"], "charges_e": ["W +0.99"], "dipole_D": 0.0, "symmetry_number": 24}, "Al(N(CH3)2)3": {"spin": "singlet", "reacting_bonds": ["Al–N 1.78 Å, order 1.11"], "charges_e": ["Al +0.58"], "dipole_D": 0.0, "symmetry_number": 6}, "W(N(CH3)2)F5": {"spin": "singlet", "reacting_bonds": ["W–N 1.91 Å, order 1.33"], "charges_e": ["W +0.89"], "dipole_D": 5.59, "symmetry_number": 2}, "Al(N(CH3)2)2F": {"spin": "singlet", "reacting_bonds": ["Al–F 1.66 Å, order 1.05"], "charges_e": ["Al +0.64"], "dipole_D": 2.02, "symmetry_number": 2}}, "reaction_enthalpy_at_298_K_kJ_mol": {"ωB97M-V": -83.1, "PW6B95-D3(BJ)": -92.5, "PBE0-D3(BJ)": -87.4, "r²SCAN-D4": -83.9, "range": "9.4 kJ/mol, 11% of their mean size", "signs": "agree"}, "of_which_zero_point_kJ_mol": -0.1, "reaction_entropy_at_298_K_J_mol_K": 42.6, "ωB97M-V_reaction_free_energy_at_1_bar_kJ_mol": {"100 °C": -98.5, "200 °C": -102.1, "300 °C": -105.7, "400 °C": -109.1}, "paths": [{"whole_spin": "singlet", "tries": 264, "path": "The lowest found. A lower one may exist.", "stages": [{"imaginary_mode_cm-1": "124i", "enthalpy_over_the_free_reactants_at_298_K_kJ_mol": {"ωB97M-V": 0.7, "PW6B95-D3(BJ)": -11.8, "PBE0-D3(BJ)": -4.2, "r²SCAN-D4": -17.5, "range": "18.2 kJ/mol, 213% of their mean size", "signs": "too near zero to tell"}, "of_which_zero_point_kJ_mol": 3.0, "entropy_at_298_K_J_mol_K": -164.9, "parting": ["W–F 1.89 Å, order 0.85", "Al–N 1.81 Å, order 0.95"], "forming": ["W–N 3.29 Å, order 0.13", "Al–F 2.18 Å, order 0.21"], "charge_on_the_first_reactants_atoms_e": 0.13, "structure_Å": "W 0.00 0.00 0.00; F 1.72 -0.31 0.57; F 0.23 1.61 0.84; F -0.63 -0.74 1.55; F -1.62 0.68 -0.53; F 0.68 0.67 -1.57; F 0.18 -1.69 -0.82; Al -1.46 -2.93 -1.55; C -2.75 -2.53 0.96; H -2.95 -1.70 1.66; H -3.61 -3.22 1.03; H -1.86 -3.06 1.32; N -2.54 -2.04 -0.40; C -3.71 -1.33 -0.88; H -4.63 -1.95 -0.83; H -3.58 -1.01 -1.93; H -3.90 -0.42 -0.28; C 0.46 -5.00 -1.62; H 0.36 -5.92 -2.23; H 0.93 -4.23 -2.25; H 1.16 -5.23 -0.80; N -0.82 -4.54 -1.12; C -1.48 -5.52 -0.29; H -2.47 -5.16 0.03; H -0.90 -5.76 0.62; H -1.64 -6.47 -0.84; C -1.39 -1.00 -3.69; H -2.15 -0.84 -4.47; H -1.63 -0.32 -2.86; H -0.41 -0.68 -4.11; N -1.36 -2.38 -3.24; C -1.10 -3.30 -4.33; H -1.87 -3.22 -5.13; H -0.12 -3.11 -4.81; H -1.10 -4.34 -3.97"}, {"saddle_between": "an intermediate with both the old and the new bonds and the products' complex, by descents in DFT", "imaginary_mode_cm-1": "46i", "enthalpy_over_the_free_reactants_at_298_K_kJ_mol": {"ωB97M-V": -91.3, "PW6B95-D3(BJ)": -104.9, "PBE0-D3(BJ)": -87.2, "r²SCAN-D4": -103.2, "range": "17.7 kJ/mol, 18% of their mean size", "signs": "agree"}, "of_which_zero_point_kJ_mol": 11.9, "entropy_at_298_K_J_mol_K": -204.4, "parting": ["W–F 2.20 Å, order 0.40", "Al–N 1.94 Å, order 0.56"], "forming": ["W–N 2.16 Å, order 0.79", "Al–F 1.78 Å, order 0.66"], "charge_on_the_first_reactants_atoms_e": -0.16, "structure_Å": "W 0.00 0.00 0.00; F 1.65 -0.69 0.45; F 1.01 1.51 -0.51; F 0.13 0.98 1.58; F -1.46 1.05 -0.42; F 0.07 -2.09 -0.69; F -1.09 -1.00 1.11; Al -0.79 -1.83 -2.23; C 0.80 -3.60 -3.87; H 0.72 -4.70 -3.82; H 1.15 -3.34 -4.89; H 1.59 -3.30 -3.16; N -0.46 -2.96 -3.55; C -1.54 -3.42 -4.41; H -1.36 -3.17 -5.47; H -2.49 -2.94 -4.12; H -1.69 -4.51 -4.34; C -0.25 0.97 -2.94; H -0.21 0.70 -4.01; H -1.28 1.24 -2.68; H 0.40 1.84 -2.77; N 0.22 -0.18 -2.14; C 1.63 -0.45 -2.51; H 2.02 -1.31 -1.96; H 2.25 0.43 -2.28; H 1.68 -0.66 -3.59; C -3.05 -2.28 -0.61; H -3.85 -2.90 -1.06; H -2.31 -2.96 -0.15; H -3.50 -1.68 0.21; N -2.41 -1.42 -1.60; C -3.37 -0.52 -2.21; H -4.26 -1.06 -2.58; H -3.72 0.25 -1.49; H -2.93 0.01 -3.07"}], "lowest_complexes_found": [{"what": "the products' complex", "enthalpy_over_the_free_reactants_at_298_K_kJ_mol": {"ωB97M-V": -154.5, "PW6B95-D3(BJ)": -165.0, "PBE0-D3(BJ)": -147.1, "r²SCAN-D4": -157.0, "range": "17.9 kJ/mol, 11% of their mean size", "signs": "agree"}, "entropy_at_298_K_J_mol_K": -166.7, "parting": ["W–F 2.16 Å, order 0.42", "Al–N 3.55 Å, order 0.00"], "forming": ["W–N 1.91 Å, order 1.40", "Al–F 1.79 Å, order 0.62"], "other_bonds_between_the_two": ["F–Al 1.80 Å, order 0.60"], "charge_on_the_first_reactants_atoms_e": -0.21}, {"what": "an intermediate with both the old and the new bonds", "enthalpy_over_the_free_reactants_at_298_K_kJ_mol": {"ωB97M-V": -120.4, "PW6B95-D3(BJ)": -123.2, "PBE0-D3(BJ)": -110.6, "r²SCAN-D4": -119.3, "range": "12.6 kJ/mol, 11% of their mean size", "signs": "agree"}, "entropy_at_298_K_J_mol_K": -188.1, "parting": ["W–F 2.13 Å, order 0.44", "Al–N 1.97 Å, order 0.56"], "forming": ["W–N 2.18 Å, order 0.76", "Al–F 1.79 Å, order 0.61"], "charge_on_the_first_reactants_atoms_e": -0.07}]}], "rates": {"°C": [100, 200, 300, 400], "log10_rate_constant_cm3_per_molecule_and_s": {"ωB97M-V": [-15.3, -15.2, -15.1, -15.0], "PW6B95-D3(BJ)": [-13.5, -13.8, -14.0, -14.1], "PBE0-D3(BJ)": [-14.6, -14.6, -14.7, -14.6], "r²SCAN-D4": [-12.7, -13.2, -13.4, -13.6], "range": [2.6, 2.0, 1.7, 1.4]}, "ωB97M-V_log10_chance_per_collision": [-5.6, -5.6, -5.5, -5.5], "ωB97M-V_limited_at_300_°C_by": "a saddle", "ωB97M-V_tunnelling_factor_at_the_highest_saddle": [1.0, 1.0, 1.0, 1.0]}, "doubts": ["Some of these results are doubtful; see the notes after them."], "notes_on_the_results": {"doubts": ["Its highest saddle lies below the free reactants in electronic energy, where transition-state theory overstates the rate. No barrier was sought on the way into the complex before it."]}, "run_times": ["search over shapes, conformers and spins, with the learned potential OrbMol-v2, 3 runs (7 to 20 atoms): 21 to 49 s each on 4 vCPUs (AMD EPYC, Intel Xeon).", "ωB97X-D3(BJ) relaxations and vibrations, and single points in four functionals, in PySCF, 3 runs (7 to 20 atoms): 278 to 1,492 s each on 8 vCPUs (AMD EPYC).", "search over shapes, conformers and spins, with the learned potential OrbMol-v2 (28 atoms): 123 s on 16 vCPUs (AMD EPYC).", "ωB97X-D3(BJ) relaxations and vibrations, and single points in four functionals, in PySCF (28 atoms): 1,302 s on 16 vCPUs (AMD EPYC).", "search for a reaction's path, with the learned potential OrbMol-v2, 2 runs (35 atoms): 2,210 to 2,443 s each on 16 vCPUs (AMD EPYC).", "ωB97X-D3(BJ) saddle search and vibrations, and single points in four functionals, in PySCF, 2 runs (35 atoms): 7,269 to 20,574 s each on 32 vCPUs (AMD EPYC).", "ωB97X-D3(BJ) relaxation of a complex, its vibrations, and single points in four functionals, in PySCF, 2 runs (35 atoms): 7,538 to 9,512 s each on 32 vCPUs (AMD EPYC, Intel Xeon)."]}